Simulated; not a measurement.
{"property": "segregation of a dopant, solute or vacancy to a planar fault", "host": "Au", "host_structure": "fcc", "fault": "top of the slip by 1/6[1 1 -2] on (1 1 1)", "guest": "Li on a site of Au", "series": ["Guests on sites of Au at the top of the slip by 1/6[1 1 -2] on (1 1 1) in fcc Au"], "definition": "A segregation energy is that of the cell with the guest at a site, less that with it at the reference, 10.8 Å from the fault's middle. A negative one means that the fault binds the guest. The crystal has slipped by 0.55 of the vector, where its energy is highest, so a negative one lowers the barrier to slip.", "method": "r²SCAN, with plane waves and PAW, in a fixed periodic cell of 108 sites, in which the faults lie 22 Å apart and the guest 10.1 Å from its images. The learned potential PET-MAD, which knows no charge, relaxed 15 starts, with the guest or its neighbours pushed off each site. r²SCAN relaxed every atom, from each ideal site, keeping each start's symmetry, with each atomic plane's centre held sideways. The plane waves faded out smoothly about a cutoff of 420 eV, with Gaussian smearing of 0.2 eV, and energies are taken to zero width. It was relaxed on 4×4×1 k-points, and its energy is on 6×6×2. The DFT code's search for lower electronic states ran on each final structure, on the coarser mesh, and included magnetic ones. PBEsol and RPBE repeated the main sites as single points on r²SCAN's structures, at 330 and 330 eV. The structures were scaled by 0.990 for PBEsol and 1.018 for RPBE, which brings the pure host to that functional's own volume. There is no spin–orbit coupling, and no vibration or temperature. Neighbours are listed out to 3.56 Å, or to 1.22 times the nearest one's distance if that is more.", "known_errors": "These segregation energies haven't been checked against measurements. Wider or longer cells, or denser k-meshes, moved the energies of ten substitutional solutes in nonmagnetic elemental metals by 0.005 eV (5%) on average, and at most by 0.02. Larger cells weren't tried in compounds. A search with three times the starts and no symmetry changed one of 13 cases drawn at random, none of them an interstitial, by over 0.01 eV. That was Ni in TiN, by 0.06, which can leave its site in several directions. A metal's expansion is an estimate, corrected by the finer mesh's stress and a guessed stiffness, and can differ by 0.05 Å from its relaxed structure's.", "segregation_energy_on_the_site_nearest_the_fault's_middle_eV": {"r2SCAN": 0.071, "PBEsol": 0.072, "RPBE": 0.056}, "agreement": "The methods agree on the sign. They span 0.016, or 24% of their mean size.", "lowest_site_near_the_fault": {"height_ang": -6.0, "segregation_energy_eV": {"r2SCAN": 0.001, "PBEsol": 0.002, "RPBE": 0.0}}, "sites": [{"height_ang": -1.23, "segregation_energy_eV": {"r2SCAN": 0.071, "PBEsol": 0.072, "RPBE": 0.056}, "r2SCAN": {"without_the_guest": {"neighbours_ang": "2 Au at 2.857, 6 Au at 2.916, 3 Au at 2.924, 1 Au at 3.462", "bader_charge_e": 0.0}, "neighbours_ang": "2 Au at 2.810, 1 Au at 2.861, 4 Au at 2.872, 4 Au at 2.889, 1 Au at 3.414", "move_off_the_site_ang": 0.01, "bader_charge_e": 0.88, "segregation_on_the_coarser_mesh_eV": 0.066}}, {"height_ang": -3.62, "segregation_energy_eV": {"r2SCAN": 0.006, "PBEsol": 0.007, "RPBE": 0.004}, "r2SCAN": {"without_the_guest": {"neighbours_ang": "9 Au at 2.916, 3 Au at 2.924", "bader_charge_e": 0.0}, "neighbours_ang": "2 Au at 2.866, 5 Au at 2.875, 2 Au at 2.878, 3 Au at 2.885", "move_off_the_site_ang": 0.01, "bader_charge_e": 0.88, "segregation_on_the_coarser_mesh_eV": -0.002}}, {"height_ang": -6.0, "segregation_energy_eV": {"r2SCAN": 0.001, "PBEsol": 0.002, "RPBE": 0.0}, "r2SCAN": {"without_the_guest": {"neighbours_ang": "12 Au at 2.916", "bader_charge_e": 0.0}, "neighbours_ang": "12 Au at 2.874", "move_off_the_site_ang": 0.0, "bader_charge_e": 0.88, "segregation_on_the_coarser_mesh_eV": -0.003}}, {"height_ang": -8.38, "segregation_energy_eV": {"r2SCAN": 0.001}, "r2SCAN": {"without_the_guest": {"neighbours_ang": "12 Au at 2.916", "bader_charge_e": 0.0}, "neighbours_ang": "12 Au at 2.874", "move_off_the_site_ang": 0.0, "bader_charge_e": 0.88, "segregation_on_the_coarser_mesh_eV": -0.002}}, {"height_ang": -10.76, "role": "the reference", "stands_at_eV": 0.0, "r2SCAN": {"without_the_guest": {"neighbours_ang": "12 Au at 2.917", "bader_charge_e": 0.0}, "neighbours_ang": "12 Au at 2.875", "move_off_the_site_ang": 0.0, "bader_charge_e": 0.88}}], "change_in_the_fault's_energy_for_each_percent_of_those_sites_mJ_per_m2": {"about": "It's an estimate for dilute guests spread at random, with no segregation. One part sums the energies on the 6 atomic planes of Au nearest the fault, and is uncertain by about 0.7, from the reference alone. The other is from the fault's own stress, as each per cent changes the lattice by −0.072%, taken as alike along all axes.", "r2SCAN": 1.6, "its_parts": {"from_the_sites": 3.4, "from_the_lattice": -1.8}}, "relaxation_volume_at_the_reference_from_the_cell's_pressure_r2SCAN_ang3": -3.8, "clean_fault_r2SCAN": {"energy_mJ_per_m2": 76.1, "expansion_along_the_normal_ang": 0.09, "volume_for_each_site_ang3": 17.62}, "perfect_crystal_r2SCAN": {"space_group": "Fm-3m (225)", "unstrained_cell_to_which_the_indices_refer": {"a_ang": 4.124, "b_ang": 4.124, "c_ang": 4.124, "alpha": 90.0, "beta": 90.0, "gamma": 90.0}, "bulk_modulus_at_fixed_shape_and_sites_GPa": 154}, "structures_r2SCAN": {"about": "The atoms are those nearest the guest, in Å from it, with z along the fault's normal.", "cell_ang": [[8.749, -5.051, 0.0], [0.0, 10.103, 0.0], [0.802, 0.463, 21.524]], "at_a_height_of_-1.23_ang": ["Li 0.000 0.000 0.000", "Au 0.811 -1.202 2.408", "Au -0.635 1.303 2.408", "Au -1.426 -0.823 -2.340", "Au -1.421 -2.493 -0.006", "Au -2.870 0.015 -0.006", "Au 1.451 -2.480 -0.005", "Au -1.422 2.497 -0.005", "Au 1.453 -0.822 -2.357", "Au 0.015 1.669 -2.357", "Au 1.447 2.503 -0.005", "Au 2.891 0.002 -0.005", "Au -2.078 -1.200 2.428", "Au 2.250 1.299 2.435", "Au 0.012 -3.352 -2.385", "Au -2.897 1.687 -2.385", "Au 2.921 1.687 -2.380", "Au -0.643 -3.736 2.444", "Au -3.557 1.311 2.444", "Au 3.728 -1.216 2.443", "Au 0.811 3.837 2.443", "Au -0.637 -0.368 4.823", "Au 2.268 -3.740 2.439", "Au -2.105 3.834 2.439", "Au -4.361 -2.518 -0.002", "Au 0.010 -1.672 -4.756", "Au -1.443 0.845 -4.756", "Au -4.363 -0.839 -2.386", "Au -2.908 -3.359 -2.386", "Au 0.014 -5.043 -0.004"], "at_the_reference": ["Li 0.000 0.000 0.000", "Au 1.439 0.831 2.344", "Au -1.439 -0.831 -2.344", "Au 0.000 -1.661 2.345", "Au 1.439 -0.831 -2.345", "Au -1.439 0.831 2.345", "Au 0.000 1.661 -2.345", "Au 1.437 -2.489 0.000", "Au -1.437 2.489 0.000", "Au 1.438 2.490 0.000", "Au 2.876 0.000 0.000", "Au -1.438 -2.490 0.000", "Au -2.876 0.000 0.000", "Au 0.000 -3.357 -2.370", "Au 2.907 -1.678 2.370", "Au -2.907 1.678 -2.370", "Au 0.000 3.357 2.370", "Au 2.908 1.679 -2.371", "Au -2.908 -1.679 2.371", "Au 1.455 0.840 -4.750", "Au -1.455 -0.840 4.750", "Au 1.455 -0.840 4.750", "Au 0.000 -1.680 -4.750", "Au 0.000 1.680 4.750", "Au -1.455 0.840 -4.750", "Au 2.917 3.364 2.372", "Au -4.372 -0.845 -2.372", "Au 4.372 0.845 2.372", "Au -2.917 -3.364 -2.372", "Au 1.454 -4.208 2.372"]}, "run_times": ["r²SCAN relaxation of the perfect crystal, in the DFT code (1 atoms): 12 s on 8 vCPUs (AMD EPYC).", "r²SCAN single points of the perfect crystal, in the DFT code (9 atoms): 137 s on 8 vCPUs (AMD EPYC).", "r²SCAN relaxations and single points along a slip, in the DFT code, 2 runs (9 atoms): 99 to 1,285 s each on 16 vCPUs (AMD EPYC).", "a search of a guest's sites and forms on the learned potential PET-MAD (108 atoms): 47 s on 16 vCPUs (AMD EPYC).", "r²SCAN runs of the wide cell without a guest, in the DFT code, 2 runs (108 atoms): 144 to 742 s each on 16 vCPUs (AMD EPYC, AMD EPYC 9755).", "r²SCAN relaxation and single point of a guest at one site, in the DFT code, 5 runs (108 atoms): 1,658 to 2,937 s each on 16 vCPUs (AMD EPYC 9755, Intel Xeon, Intel Xeon 6975P-C).", "PBEsol search for the perfect crystal's volume, in the DFT code (1 atoms): 5 s on 8 vCPUs (AMD EPYC).", "PBEsol single points on r²SCAN's structures, in the DFT code, 4 runs (108 atoms): 494 to 737 s each on 16 vCPUs (AMD EPYC 9755, Intel Xeon, Intel Xeon 6975P-C).", "RPBE search for the perfect crystal's volume, in the DFT code (1 atoms): 5 s on 8 vCPUs (AMD EPYC).", "RPBE single points on r²SCAN's structures, in the DFT code, 4 runs (108 atoms): 284 to 762 s each on 16 vCPUs (AMD EPYC, AMD EPYC 9755)."]}